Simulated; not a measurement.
{"material": "Pm-3m NiAl(110) on F-43m CdSe(110)", "family": "metals on semiconductors and insulators", "design": {"substrate": "CdSe F-43m", "film": "NiAl", "fit": 1}, "method": "One abrupt interface between two stoichiometric slabs in vacuum, at 0 K, with the film strained to the substrate. Indices are on the axes of each space group's standard setting. Each crystal was relaxed beforehand in r²SCAN+rVV10 in VASP. The learned potential PET-MAD ranked its faces and endings, and with D3 chose the arrangement, and but for magnetic metals and some other magnets set the film's thinning and inner displacements and each slab's far face, which DFT holds as they are. r²SCAN+rVV10 in our DFT code (PAW, 480 eV, dipole correction) relaxed up to 6 Å on each side of the interface, and the same atoms of each slab alone, for up to three pairs of endings. The values are those of the pair with the highest work of separation less the cost of its two cuts, which is the potential's less what the bare slabs gain in DFT. Band edges are those of the unstrained bulk crystals in HSE06, plus any spin–orbit shift from r²SCAN in VASP, lined up by the atoms' potentials in each slab's middle, and followed to the interface along any field there.", "check_against_measurements": {"summary": "The barriers were compared with published measurements on 249 pairs, whatever face was measured and with a pair's two barriers related by its measured gap, and were 0.45 eV off for electrons and 0.53 for holes (root mean square), with the largest misses on wide gaps. Their differences between two substrates under one metal beat predicting none, though for electrons only narrowly without the gaps of over 5 eV, but those between two metals on one substrate didn't: they were 0.44 eV off against 0.38, though 70% of those measured at 0.2 eV or more had the right sign. The works were compared with those of 62 pairs, mostly from liquid drops on ceramics or glass and then raised by 28% (the median by which the solid metals' calculated surface energies exceed their liquids' measured surface tensions), and were 0.76 J/m² too high on average, most of all on nitrides, SiC and diamond, and their differences were worse than predicting none (1.04 against 0.54 J/m²). The dipole is unchecked. Where two metals' barriers were calculated to differ by 0.65 eV or more, the measured difference was typically a third of that, so a ranking of metals is the calculation's, and may not hold in real contacts. The 25 electron barriers that were calculated at 0.6 eV or less, with 1.5 eV or more for holes, were 0.5 eV too low on average. About a fifth of the library was added after this comparison: most of its magnets, ordered alloys and semimetals, every crystal of over 24 atoms, and those with Pr, Nd or a noble gas. Eleven electron barriers with those metals, seven of them Cr's, were then 0.77 eV off, or 0.43 without Cr on BN, which was 2.2 eV too low. Three more were stopped unfinished.", "properties": {"electron barrier": {"bar": "missed, with an error in a change of substrate of 0.63 eV, against a bar of 0.40 and 1.31 for predicting no change", "least_change_taken_as_resolved": "0.65 eV"}, "hole barrier": {"bar": "missed, with an error in a change of substrate of 0.80 eV, against a bar of 0.40 and 1.71 for predicting no change", "least_change_taken_as_resolved": "0.8 eV"}}, "failed": {"a barrier's change between two metals on one substrate": "an error of 0.44 eV, against a bar of 0.40 and 0.38 for predicting no change", "work of separation": "an error in a change of 1.04 J/m², against a bar of 0.45 and 0.54 for predicting no change"}}, "known_limit": "Against measurements of liquid metals on crystals with a gap, this method's works of separation did worse than predicting no change. They are those of ideal, clean faces, and can be many times the measured ones, above all on diamond, SiC and nitrides. Our DFT code often warns that a k-mesh, which is shifted off Γ, lacks the crystal's symmetry. For 107 bulk crystals with that warning, the HSE06 gaps were within 0.1 eV of VASP's. Its effect on the slabs is untested.", "warnings": ["Nothing tests how far the two crystals would react in time, or whether this interface could be grown. Other faces, endings or oxygen contents can give very different values."], "caution": "Some of these results are doubtful; see the notes after them.", "substrate": {"formula": "CdSe", "space_group": "F-43m", "lattice_lengths_A": [6.111, 6.111, 6.111], "face": "(110)", "cells_in_the_ending": 1, "outer_planes_before_relaxing": "CdSe, CdSe at 2.2 Å", "on_the_relaxed_bare_face": "each element's outermost atom lies at a depth of 0.0 Å for Se and 0.7 Å for Cd", "hse06_gap_eV": 1.39, "r2scan_rvv10_gap_without_spin_orbit_coupling_eV": 1.01, "spin_orbit_coupling_included": true, "bare_ionisation_energy_eV": 6.18, "bare_electron_affinity_eV": 4.79}, "film": {"formula": "NiAl", "space_group": "Pm-3m", "lattice_lengths_A": [2.857, 2.857, 2.857], "face": "(110)", "cells_in_the_ending": 1, "outer_planes_before_relaxing": "NiAl, NiAl at 2.0 Å", "on_the_relaxed_bare_face": "each element's outermost atom lies at a depth of 0.0 Å for Al and 0.2 Å for Ni", "note": "The lattice lengths are the unstrained crystal's, and the bare levels the strained film's.", "bare_work_function_eV": 4.9}, "fit": "9 cells of NiAl(110) on 4 of CdSe(110), with [2-21] along [1-10], in 105.6 Å² and 196 atoms; the film is strained by +0.8% and +0.8% in the plane and −0.3% along its normal", "values": {"electron_barrier_eV": -0.3, "hole_barrier_eV": 1.69, "work_of_separation_J_per_m2": 1.03, "shortest_distance_across_A": 2.4, "interface_dipole_eV": 0.41}, "standard_errors": {"electron_barrier_eV": 0.3, "hole_barrier_eV": 0.3, "interface_dipole_eV": 0.3}, "definitions": {"electron_barrier_eV": "The substrate's conduction edge less the Fermi level.", "hole_barrier_eV": "The Fermi level less the substrate's valence edge.", "work_of_separation_J_per_m2": "The energy to part the interface into two relaxed slabs, with the film still strained.", "shortest_distance_across_A": "The shortest distance between an atom of the substrate and one of the film.", "interface_dipole_eV": "How far joining raises the film's levels against the substrate's, from where a common vacuum level puts them.", "standard_errors": "Rough allowances for tied endings, a field in a slab, charge in r²SCAN's bands or a semimetal's gap on the k-mesh. They aren't statistical, and leave out the method's own error."}, "search": ["the learned potential PET-MAD, with D3's dispersion, relaxed 32 placings, and has a work of separation of 1.04 J/m² for this one", "CdSe ends, before relaxing and in one cell of its face, in CdSe, CdSe at 2.2 Å", "NiAl ends, before relaxing and in one cell of its face, in NiAl, NiAl at 2.0 Å"], "other_endings": [], "bonding": "shortest distance across 2.40 Å (Ni–Se, the film's atom first); contacts within 1.17 times their covalent radii and 0.7 Å of both atoms' shortest: Ni–Se 3.8 per nm² at 2.40–2.64 Å, Ni–Cd 7.6 per nm² at 2.49–2.93 Å, Al–Se 6.6 per nm² at 2.59–2.75 Å, Al–Cd 4.7 per nm² at 2.79–3.08 Å", "structure": {"cell_A": [[8.642, 0.0, 0.0], [0.0, 12.222, 0.0], [0.0, 0.0, 48.0]], "symbols": "Cd Se Cd Se Cd Se Cd Se Cd Se Cd Se Cd Se Cd Se Cd Se Cd Se Cd Se Cd Se Cd Se Cd Se Cd Se Cd Se Cd Se Cd Se Cd Se Cd Se Cd Se Cd Se Cd Se Cd Se Cd Se Cd Se Cd Se Cd Se Cd Se Cd Se Cd Se Cd Se Cd Se Cd Se Cd Se Cd Se Cd Se Cd Se Cd Se Cd Se Cd Se Cd Se Cd Se Cd Se Ni Al Ni Al Ni Al Ni Al Ni Al Ni Al Ni Al Ni Al Ni Al Ni Al Ni Al Ni Al Ni Al Ni Al Ni Al Ni Al Ni Al Ni Al Ni Al Ni Al Ni Al Ni Al Ni Al Ni Al Ni Al Ni Al Ni Al Ni Al Ni Al Ni Al Ni Al Ni Al Ni Al Ni Al Ni Al Ni Al Ni Al Ni Al Ni Al Ni Al Ni Al Ni Al Ni Al Ni Al Ni Al Ni Al Ni Al Ni Al Ni Al Ni Al Ni Al Ni Al Ni Al Ni Al", "substrate_atoms": 88, "positions_from_the_learned_potential_A": [[0.0, 0.48, 7.66], [2.17, 1.69, 6.93], [2.17, 3.07, 9.15], [0.0, 4.6, 9.32], [0.01, 0.04, 11.48], [2.16, 1.57, 11.39], [2.16, 3.06, 13.59], [0.0, 4.58, 13.59], [0.0, 0.0, 15.75], [2.16, 1.53, 15.75], [2.16, 3.06, 17.91], [0.0, 4.58, 17.91], [0.0, 0.0, 20.07], [2.16, 1.53, 20.07], [2.16, 3.06, 22.23], [0.0, 4.58, 22.23], [8.58, 12.11, 24.42], [2.12, 1.38, 24.27], [2.21, 3.09, 26.22], [0.14, 4.75, 26.41], [8.4, 12.17, 28.76], [2.01, 1.64, 28.39], [0.0, 6.59, 7.66], [2.17, 7.8, 6.93], [2.17, 9.18, 9.15], [0.0, 10.71, 9.32], [0.01, 6.15, 11.48], [2.16, 7.68, 11.39], [2.16, 9.17, 13.59], [0.0, 10.69, 13.59], [0.0, 6.11, 15.75], [2.16, 7.64, 15.75], [2.16, 9.17, 17.91], [0.0, 10.69, 17.91], [0.0, 6.11, 20.07], [2.16, 7.64, 20.07], [2.16, 9.17, 22.23], [0.0, 10.69, 22.23], [0.01, 6.26, 24.25], [2.18, 7.73, 24.46], [2.09, 9.31, 26.55], [8.45, 10.63, 26.64], [0.79, 5.36, 28.84], [2.15, 8.63, 29.28], [4.33, 0.48, 7.66], [6.49, 1.69, 6.93], [6.49, 3.07, 9.15], [4.32, 4.6, 9.32], [4.33, 0.04, 11.48], [6.49, 1.57, 11.39], [6.48, 3.06, 13.59], [4.32, 4.58, 13.59], [4.32, 0.0, 15.75], [6.48, 1.53, 15.75], [6.48, 3.06, 17.91], [4.32, 4.58, 17.91], [4.32, 0.0, 20.07], [6.48, 1.53, 20.07], [6.48, 3.06, 22.23], [4.32, 4.58, 22.23], [4.33, 12.18, 24.39], [6.49, 1.49, 24.37], [6.63, 3.23, 26.29], [4.36, 4.6, 26.37], [3.67, 11.84, 28.84], [6.8, 2.17, 28.78], [4.33, 6.59, 7.66], [6.49, 7.8, 6.93], [6.49, 9.18, 9.15], [4.32, 10.71, 9.32], [4.33, 6.15, 11.48], [6.49, 7.68, 11.39], [6.48, 9.17, 13.59], [4.32, 10.69, 13.59], [4.32, 6.11, 15.75], [6.48, 7.64, 15.75], [6.48, 9.17, 17.91], [4.32, 10.69, 17.91], [4.32, 6.11, 20.07], [6.48, 7.64, 20.07], [6.48, 9.17, 22.23], [4.32, 10.69, 22.23], [4.35, 6.25, 24.26], [6.49, 7.74, 24.49], [6.36, 8.97, 26.86], [4.33, 10.68, 26.62], [4.7, 4.35, 28.9], [5.99, 7.41, 29.13], [3.59, 6.58, 40.94], [2.15, 8.62, 41.07], [1.67, 7.26, 38.97], [4.07, 7.94, 39.03], [3.59, 6.58, 37.01], [2.15, 8.62, 37.01], [1.67, 7.27, 34.98], [4.06, 7.94, 34.96], [3.57, 6.63, 32.87], [2.15, 8.62, 32.91], [1.5, 7.02, 30.93], [4.08, 7.97, 30.85], [4.55, 9.3, 40.94], [3.11, 11.33, 41.07], [2.63, 9.97, 38.97], [5.03, 10.65, 39.03], [4.55, 9.3, 37.01], [3.11, 11.33, 37.01], [2.62, 9.95, 35.0], [5.03, 10.63, 35.0], [4.54, 9.28, 32.9], [3.13, 11.32, 33.06], [2.81, 10.2, 30.98], [5.16, 10.75, 31.0], [8.39, 7.94, 40.94], [6.95, 9.98, 41.07], [6.47, 8.62, 38.97], [0.22, 9.3, 39.03], [8.39, 7.94, 37.01], [6.95, 9.97, 37.01], [6.46, 8.6, 34.99], [0.22, 9.28, 34.99], [8.4, 7.95, 32.9], [6.97, 9.99, 33.02], [6.56, 8.76, 31.04], [0.27, 9.36, 30.92], [5.51, 12.01, 40.94], [4.07, 1.83, 41.07], [3.59, 0.47, 38.97], [5.99, 1.15, 39.03], [5.51, 12.01, 37.01], [4.07, 1.83, 37.01], [3.6, 0.45, 35.04], [6.0, 1.16, 35.03], [5.55, 12.02, 33.08], [4.06, 1.84, 33.09], [3.61, 0.51, 31.21], [5.92, 1.13, 30.94], [0.71, 10.65, 40.94], [7.91, 0.47, 41.07], [7.43, 11.33, 38.97], [1.19, 12.01, 39.03], [0.7, 10.65, 37.01], [7.91, 0.47, 37.01], [7.43, 11.33, 35.02], [1.19, 12.01, 35.0], [0.74, 10.62, 33.02], [7.92, 0.48, 33.03], [7.52, 11.36, 31.1], [1.23, 12.02, 31.1], [6.47, 2.51, 40.94], [5.03, 4.54, 41.07], [4.55, 3.18, 38.97], [6.95, 3.86, 39.03], [6.47, 2.51, 37.01], [5.03, 4.54, 37.01], [4.54, 3.21, 35.03], [6.94, 3.87, 35.01], [6.43, 2.51, 32.99], [4.99, 4.56, 33.05], [4.46, 3.17, 31.19], [6.91, 3.84, 30.96], [1.67, 1.15, 40.94], [0.23, 3.19, 41.07], [8.39, 1.83, 38.97], [2.15, 2.51, 39.03], [1.66, 1.15, 37.01], [0.22, 3.18, 37.01], [8.39, 1.83, 35.01], [2.14, 2.5, 35.03], [1.69, 1.18, 33.0], [0.18, 3.16, 33.03], [8.34, 1.82, 31.07], [2.11, 2.51, 30.81], [7.43, 5.22, 40.94], [5.99, 7.26, 41.07], [5.51, 5.9, 38.97], [7.91, 6.58, 39.03], [7.43, 5.22, 37.01], [5.99, 7.26, 37.01], [5.52, 5.92, 35.0], [7.91, 6.59, 34.98], [7.38, 5.23, 33.0], [5.98, 7.27, 32.96], [5.39, 5.76, 31.03], [7.79, 6.55, 30.96], [2.63, 3.86, 40.94], [1.19, 5.9, 41.07], [0.71, 4.54, 38.97], [3.11, 5.22, 39.03], [2.63, 3.86, 37.01], [1.18, 5.9, 37.01], [0.7, 4.55, 35.01], [3.1, 5.25, 34.99], [2.56, 3.85, 33.05], [1.16, 5.91, 33.03], [0.62, 4.5, 31.17], [3.0, 5.13, 31.03]], "relaxed_positions_A": [[0.0, 0.48, 7.66], [2.17, 1.69, 6.93], [2.17, 3.07, 9.15], [0.0, 4.6, 9.32], [0.01, 0.04, 11.48], [2.16, 1.57, 11.39], [2.16, 3.06, 13.59], [0.0, 4.58, 13.59], [0.0, 0.0, 15.75], [2.16, 1.53, 15.75], [2.16, 3.06, 17.91], [0.0, 4.58, 17.91], [0.0, 0.0, 20.07], [2.16, 1.53, 20.07], [2.16, 3.06, 22.23], [0.0, 4.58, 22.23], [8.58, 12.11, 24.45], [2.12, 1.39, 24.27], [2.21, 3.09, 26.24], [0.15, 4.77, 26.43], [8.3, 12.23, 28.8], [1.95, 1.62, 28.39], [0.0, 6.59, 7.66], [2.17, 7.8, 6.93], [2.17, 9.18, 9.15], [0.0, 10.71, 9.32], [0.01, 6.15, 11.48], [2.16, 7.68, 11.39], [2.16, 9.17, 13.59], [0.0, 10.69, 13.59], [0.0, 6.11, 15.75], [2.16, 7.64, 15.75], [2.16, 9.17, 17.91], [0.0, 10.69, 17.91], [0.0, 6.11, 20.07], [2.16, 7.64, 20.07], [2.16, 9.17, 22.23], [0.0, 10.69, 22.23], [0.0, 6.27, 24.26], [2.17, 7.75, 24.45], [2.08, 9.34, 26.57], [8.44, 10.65, 26.65], [0.81, 5.4, 28.87], [2.15, 8.6, 29.24], [4.33, 0.48, 7.66], [6.49, 1.69, 6.93], [6.49, 3.07, 9.15], [4.32, 4.6, 9.32], [4.33, 0.04, 11.48], [6.49, 1.57, 11.39], [6.48, 3.06, 13.59], [4.32, 4.58, 13.59], [4.32, 0.0, 15.75], [6.48, 1.53, 15.75], [6.48, 3.06, 17.91], [4.32, 4.58, 17.91], [4.32, 0.0, 20.07], [6.48, 1.53, 20.07], [6.48, 3.06, 22.23], [4.32, 4.58, 22.23], [4.33, 12.19, 24.42], [6.49, 1.49, 24.35], [6.62, 3.26, 26.26], [4.34, 4.63, 26.36], [3.66, 11.83, 28.86], [6.65, 2.22, 28.73], [4.33, 6.59, 7.66], [6.49, 7.8, 6.93], [6.49, 9.18, 9.15], [4.32, 10.71, 9.32], [4.33, 6.15, 11.48], [6.49, 7.68, 11.39], [6.48, 9.17, 13.59], [4.32, 10.69, 13.59], [4.32, 6.11, 15.75], [6.48, 7.64, 15.75], [6.48, 9.17, 17.91], [4.32, 10.69, 17.91], [4.32, 6.11, 20.07], [6.48, 7.64, 20.07], [6.48, 9.17, 22.23], [4.32, 10.69, 22.23], [4.35, 6.27, 24.27], [6.49, 7.75, 24.48], [6.37, 8.96, 26.9], [4.34, 10.69, 26.6], [4.7, 4.42, 28.92], [6.06, 7.35, 29.07], [3.59, 6.56, 40.97], [2.15, 8.6, 41.1], [1.66, 7.24, 39.0], [4.07, 7.92, 39.06], [3.58, 6.56, 37.04], [2.14, 8.6, 37.03], [1.67, 7.25, 35.0], [4.06, 7.92, 34.99], [3.57, 6.59, 32.89], [2.15, 8.59, 32.93], [1.52, 7.02, 30.95], [4.08, 7.94, 30.88], [4.55, 9.28, 40.97], [3.11, 11.32, 41.1], [2.62, 9.96, 39.0], [5.03, 10.64, 39.06], [4.55, 9.28, 37.04], [3.1, 11.31, 37.03], [2.6, 9.93, 35.02], [5.02, 10.61, 35.02], [4.55, 9.27, 32.91], [3.14, 11.3, 33.07], [2.79, 10.15, 30.99], [5.16, 10.72, 31.0], [8.39, 7.92, 40.97], [6.95, 9.96, 41.1], [6.47, 8.6, 39.0], [0.22, 9.28, 39.06], [8.39, 7.92, 37.04], [6.95, 9.96, 37.03], [6.45, 8.59, 35.02], [0.22, 9.26, 35.01], [8.39, 7.92, 32.91], [6.97, 9.96, 33.02], [6.52, 8.69, 31.03], [0.27, 9.34, 30.94], [5.51, 11.99, 40.97], [4.07, 1.81, 41.1], [3.59, 0.45, 39.0], [5.99, 1.13, 39.06], [5.51, 11.99, 37.04], [4.07, 1.81, 37.03], [3.6, 0.44, 35.07], [6.0, 1.14, 35.04], [5.56, 12.0, 33.06], [4.07, 1.82, 33.09], [3.62, 0.48, 31.22], [5.95, 1.11, 30.96], [0.7, 10.64, 40.97], [7.91, 0.45, 41.1], [7.43, 11.31, 39.0], [1.18, 11.99, 39.06], [0.7, 10.63, 37.04], [7.91, 0.45, 37.03], [7.42, 11.3, 35.05], [1.19, 11.99, 35.03], [0.74, 10.6, 33.02], [7.93, 0.46, 33.07], [7.52, 11.37, 31.12], [1.24, 12.0, 31.1], [6.47, 2.49, 40.97], [5.03, 4.53, 41.1], [4.55, 3.17, 39.0], [6.95, 3.85, 39.06], [6.47, 2.49, 37.04], [5.03, 4.52, 37.03], [4.54, 3.18, 35.06], [6.94, 3.85, 35.03], [6.44, 2.49, 32.98], [4.99, 4.53, 33.07], [4.49, 3.15, 31.19], [6.94, 3.8, 30.95], [1.66, 1.13, 40.97], [0.22, 3.17, 41.1], [8.39, 1.81, 39.0], [2.14, 2.49, 39.06], [1.66, 1.13, 37.04], [0.22, 3.17, 37.03], [8.4, 1.81, 35.05], [2.14, 2.49, 35.05], [1.71, 1.15, 33.02], [0.19, 3.13, 33.06], [8.37, 1.78, 31.13], [2.13, 2.48, 30.82], [7.43, 5.2, 40.97], [5.99, 7.24, 41.1], [5.51, 5.88, 39.0], [7.91, 6.56, 39.06], [7.43, 5.2, 37.04], [5.99, 7.24, 37.03], [5.52, 5.9, 35.02], [7.91, 6.57, 35.0], [7.39, 5.2, 32.99], [5.98, 7.25, 32.98], [5.41, 5.75, 31.07], [7.8, 6.52, 30.98], [2.62, 3.85, 40.97], [1.19, 5.88, 41.1], [0.7, 4.52, 39.0], [3.1, 5.2, 39.06], [2.62, 3.84, 37.04], [1.18, 5.88, 37.03], [0.71, 4.53, 35.04], [3.11, 5.23, 35.01], [2.56, 3.83, 33.04], [1.16, 5.89, 33.04], [0.64, 4.46, 31.17], [3.01, 5.11, 31.03]], "largest_force_eV_per_A": 0.027}, "notes_on_the_results": {"warnings": ["The Fermi level has reached r²SCAN's own conduction band, whose carriers hold it back, so the barriers are less sure. The edges are read just behind the relaxed atoms.", "A negative barrier's size isn't reliable, since the edges were corrected after the charge had settled, and the k-mesh misses the band's extremum. It means that there is little or no barrier, and that the other is about the gap.", "The joined cell has rearranged, moving an atom of Cd in CdSe by 1.8 Å, and another search could end elsewhere.", "The crystals have begun to react or mix, and the values include that. These atoms have lost at least half of their shortest bonds to their own crystal, and are bonded to the other: 1 Cd of CdSe (from Se to Ni) and 1 Se of CdSe (from Cd to Ni)."]}, "run_times": ["structure search with the learned potential PET-MAD and D3 (196 atoms): 251 s on 16 vCPUs (AMD EPYC).", "r²SCAN+rVV10 potentials and edges of a bulk crystal in our DFT code (2 atoms): 6 s on 16 vCPUs (Intel Xeon).", "HSE06 band edges of a bulk crystal in our DFT code (2 atoms): 11 s on 16 vCPUs (Intel Xeon).", "r²SCAN+rVV10 relaxation of a slab in our DFT code, 3 runs (88 to 196 atoms): 49 to 1,382 s each on 16 vCPUs (AMD EPYC, Intel Xeon).", "r²SCAN+rVV10 single point of a slab in our DFT code (196 atoms): 919 s on 60 vCPUs (Intel Xeon).", "r²SCAN+rVV10 single point of a slab in our DFT code, 2 runs (88 to 108 atoms): 154 to 298 s each on 16 vCPUs (Intel Xeon)."]}